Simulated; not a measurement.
{"material": "Cmcm TaB(010) on Pnna GeAsSe(001)", "family": "metals on semiconductors and insulators", "design": {"substrate": "GeAsSe", "film": "TaB", "fit": 1}, "method": "One abrupt interface between two stoichiometric slabs in vacuum, at 0 K, with the film strained to the substrate. Indices are on the axes of each space group's standard setting. Each crystal was relaxed beforehand in r²SCAN+rVV10 in VASP. The learned potential PET-MAD ranked its faces and endings, and with D3 chose the arrangement, and but for magnetic metals and some other magnets set the film's thinning and inner displacements and each slab's far face, which DFT holds as they are. r²SCAN+rVV10 in our DFT code (PAW, 480 eV, dipole correction) relaxed up to 6 Å on each side of the interface, and the same atoms of each slab alone, for up to three pairs of endings. The values are those of the pair with the highest work of separation less the cost of its two cuts, which is the potential's less what the bare slabs gain in DFT. Band edges are those of the unstrained bulk crystals in HSE06, plus any spin–orbit shift from r²SCAN in VASP, lined up by the atoms' potentials in each slab's middle, and followed to the interface along any field there.", "check_against_measurements": {"summary": "The barriers were compared with published measurements on 249 pairs, whatever face was measured and with a pair's two barriers related by its measured gap, and were 0.45 eV off for electrons and 0.53 for holes (root mean square), with the largest misses on wide gaps. Their differences between two substrates under one metal beat predicting none, though for electrons only narrowly without the gaps of over 5 eV, but those between two metals on one substrate didn't: they were 0.44 eV off against 0.38, though 70% of those measured at 0.2 eV or more had the right sign. The works were compared with those of 62 pairs, mostly from liquid drops on ceramics or glass and then raised by 28% (the median by which the solid metals' calculated surface energies exceed their liquids' measured surface tensions), and were 0.76 J/m² too high on average, most of all on nitrides, SiC and diamond, and their differences were worse than predicting none (1.04 against 0.54 J/m²). The dipole is unchecked. Where two metals' barriers were calculated to differ by 0.65 eV or more, the measured difference was typically a third of that, so a ranking of metals is the calculation's, and may not hold in real contacts. The 25 electron barriers that were calculated at 0.6 eV or less, with 1.5 eV or more for holes, were 0.5 eV too low on average. About a fifth of the library was added after this comparison: most of its magnets, ordered alloys and semimetals, every crystal of over 24 atoms, and those with Pr, Nd or a noble gas. Eleven electron barriers with those metals, seven of them Cr's, were then 0.77 eV off, or 0.43 without Cr on BN, which was 2.2 eV too low. Three more were stopped unfinished.", "properties": {"electron barrier": {"bar": "missed, with an error in a change of substrate of 0.63 eV, against a bar of 0.40 and 1.31 for predicting no change", "least_change_taken_as_resolved": "0.65 eV"}, "hole barrier": {"bar": "missed, with an error in a change of substrate of 0.80 eV, against a bar of 0.40 and 1.71 for predicting no change", "least_change_taken_as_resolved": "0.8 eV"}}, "failed": {"a barrier's change between two metals on one substrate": "an error of 0.44 eV, against a bar of 0.40 and 0.38 for predicting no change", "work of separation": "an error in a change of 1.04 J/m², against a bar of 0.45 and 0.54 for predicting no change"}}, "known_limit": "Against measurements of liquid metals on crystals with a gap, this method's works of separation did worse than predicting no change. They are those of ideal, clean faces, and can be many times the measured ones, above all on diamond, SiC and nitrides.", "warnings": ["Nothing tests how far the two crystals would react in time, or whether this interface could be grown. Other faces, endings or oxygen contents can give very different values."], "caution": "Some of these results are doubtful; see the notes after them.", "substrate": {"formula": "GeAsSe", "space_group": "Pnna", "lattice_lengths_A": [5.091, 10.189, 11.843], "face": "(001)", "cells_in_the_ending": 1, "outer_planes_before_relaxing": "As₂Se₂, Ge₃ at 1.6 Å, Ge at 1.8 Å", "on_the_relaxed_bare_face": "each element's outermost atom lies at a depth of 0.0 Å for Se, 0.3 Å for As and 1.5 Å for Ge", "hse06_gap_eV": 2.28, "r2scan_rvv10_gap_without_spin_orbit_coupling_eV": 1.83, "spin_orbit_coupling_included": true, "bare_ionisation_energy_eV": 6.04, "bare_electron_affinity_eV": 3.76}, "film": {"formula": "TaB", "space_group": "Cmcm", "lattice_lengths_A": [3.273, 8.664, 3.15], "face": "(010)", "cells_in_the_ending": 1, "outer_planes_before_relaxing": "Ta, B at 0.7 Å, B at 1.8 Å, Ta at 2.5 Å", "on_the_relaxed_bare_face": "each element's outermost atom lies at a depth of 0.0 Å for Ta and 0.7 Å for B", "note": "The lattice lengths are the unstrained crystal's, and the bare levels the strained film's.", "bare_work_function_eV": 4.38}, "fit": "10 cells of TaB(010) on 2 of GeAsSe(001), with [301] along [100], in 103.7 Å² and 216 atoms; the film is strained by +2.2% and −1.6% in the plane and +0.1% along its normal", "values": {"electron_barrier_eV": 1.22, "hole_barrier_eV": 1.05, "work_of_separation_J_per_m2": 2.99, "shortest_distance_across_A": 2.36, "interface_dipole_eV": -0.61}, "standard_errors": {}, "definitions": {"electron_barrier_eV": "The substrate's conduction edge less the Fermi level.", "hole_barrier_eV": "The Fermi level less the substrate's valence edge.", "work_of_separation_J_per_m2": "The energy to part the interface into two relaxed slabs, with the film still strained.", "shortest_distance_across_A": "The shortest distance between an atom of the substrate and one of the film.", "interface_dipole_eV": "How far joining raises the film's levels against the substrate's, from where a common vacuum level puts them."}, "search": ["the learned potential PET-MAD, with D3's dispersion, relaxed 48 placings of 2 pairs of endings, and has a work of separation of 2.77 J/m² for this one", "GeAsSe ends, before relaxing and in one cell of its face, in As₂Se₂, Ge₃ at 1.6 Å, Ge at 1.8 Å", "TaB ends, before relaxing and in one cell of its face, in Ta, B at 0.7 Å, B at 1.8 Å, Ta at 2.5 Å"], "other_endings": ["in the same DFT with TaB ending in B, Ta at 0.7 Å, Ta at 2.5 Å, which ranks 2.04 J/m² behind: electron barrier 1.24 eV, hole barrier 1.04 eV, dipole −0.08 eV and work of separation 0.69 J/m², with a bare work function of 4.92 eV for TaB and B–As nearest across (its joined cell's furthest atom, of Se, moved 1.47 Å; less sure, for a rearranged joined cell and the start of a reaction or of mixing)"], "bonding": "shortest distance across 2.36 Å (B–As, the film's atom first); contacts within 1.17 times their covalent radii and 0.7 Å of both atoms' shortest: B–As 1.0 per nm² at 2.36 Å, Ta–Se 9.6 per nm² at 2.60–2.83 Å, Ta–As 11.6 per nm² at 2.64–2.77 Å", "structure": {"cell_A": [[10.182, 0.0, 0.0], [0.0, 10.189, 0.0], [0.0, 0.0, 48.0]], "symbols": "Se Se As As Ge Ge Ge Ge As As Se Se Se Se As As Ge Ge Ge Ge As As Se Se Se Se As As Ge Ge Ge Ge As As Se Se Se Se As As Ge Ge Ge Ge As As Se Se Se Se As As Ge Ge Ge Ge As As Se Se Se Se As As Ge Ge Ge Ge As As Se Se Se Se As As Ge Ge Ge Ge As As Se Se Se Se As As Ge Ge Ge Ge As As Se Se Ta B B Ta Ta B B Ta Ta B B Ta Ta B B Ta Ta B B Ta Ta B B Ta Ta B B Ta Ta B B Ta Ta B B Ta Ta B B Ta Ta B B Ta Ta B B Ta Ta B B Ta Ta B B Ta Ta B B Ta Ta B B Ta Ta B B Ta Ta B B Ta Ta B B Ta Ta B B Ta Ta B B Ta Ta B B Ta Ta B B Ta Ta B B Ta Ta B B Ta Ta B B Ta Ta B B Ta Ta B B Ta Ta B B Ta Ta B B Ta", "substrate_atoms": 96, "positions_from_the_learned_potential_A": [[4.74, 1.58, 6.76], [2.9, 8.61, 6.76], [0.4, 5.96, 7.03], [2.15, 4.23, 7.04], [3.82, 10.19, 8.24], [1.52, 7.64, 8.44], [1.03, 2.56, 8.43], [3.82, 5.1, 8.64], [0.41, 9.31, 9.84], [2.15, 0.88, 9.83], [4.72, 3.49, 10.11], [2.92, 6.7, 10.11], [0.36, 6.69, 12.74], [2.18, 3.5, 12.74], [4.69, 0.87, 12.97], [2.95, 9.32, 12.97], [1.27, 5.09, 14.22], [3.6, 2.55, 14.4], [4.04, 7.64, 14.4], [1.27, 0.0, 14.57], [4.69, 4.22, 15.82], [2.95, 5.97, 15.82], [0.36, 8.6, 16.06], [2.18, 1.59, 16.06], [4.73, 1.59, 18.66], [2.91, 8.6, 18.66], [0.4, 5.97, 18.89], [2.15, 4.22, 18.89], [3.82, 0.0, 20.14], [1.5, 7.64, 20.32], [1.05, 2.55, 20.32], [3.82, 5.09, 20.49], [0.4, 9.32, 21.75], [2.15, 0.87, 21.75], [4.73, 3.5, 21.98], [2.91, 6.69, 21.98], [1.0, 6.22, 24.87], [2.77, 3.07, 25.01], [4.96, 0.22, 25.16], [2.73, 9.35, 24.89], [1.2, 4.23, 26.51], [4.01, 1.9, 26.67], [2.93, 7.18, 26.05], [1.02, 0.16, 26.39], [5.21, 3.56, 27.96], [2.77, 6.23, 28.66], [0.21, 8.65, 27.96], [1.38, 1.89, 28.07], [9.83, 1.58, 6.76], [7.99, 8.61, 6.76], [5.49, 5.96, 7.03], [7.24, 4.23, 7.04], [8.91, 10.19, 8.24], [6.61, 7.64, 8.44], [6.12, 2.56, 8.43], [8.91, 5.1, 8.64], [5.5, 9.31, 9.84], [7.24, 0.88, 9.83], [9.81, 3.49, 10.11], [8.02, 6.7, 10.11], [5.46, 6.69, 12.74], [7.27, 3.5, 12.74], [9.78, 0.87, 12.97], [8.04, 9.32, 12.97], [6.36, 5.09, 14.22], [8.69, 2.55, 14.4], [9.13, 7.64, 14.4], [6.36, 0.0, 14.57], [9.78, 4.22, 15.82], [8.04, 5.97, 15.82], [5.46, 8.6, 16.06], [7.27, 1.59, 16.06], [9.82, 1.59, 18.66], [8.0, 8.6, 18.66], [5.49, 5.97, 18.89], [7.24, 4.22, 18.89], [8.91, 0.0, 20.14], [6.59, 7.64, 20.32], [6.14, 2.55, 20.32], [8.91, 5.09, 20.49], [5.49, 9.32, 21.75], [7.24, 0.87, 21.75], [9.82, 3.5, 21.98], [8.0, 6.69, 21.98], [4.72, 6.3, 24.69], [7.6, 4.42, 24.87], [9.47, 0.92, 24.9], [8.3, 8.88, 24.8], [5.96, 5.26, 26.4], [9.07, 3.09, 26.23], [9.23, 6.97, 26.28], [6.6, 9.09, 26.5], [8.83, 4.17, 28.69], [6.48, 7.05, 27.95], [3.83, 9.46, 28.61], [7.44, 0.47, 28.16], [7.35, 4.75, 41.24], [5.32, 3.73, 40.5], [5.82, 5.26, 39.51], [3.79, 4.24, 38.76], [5.82, 5.26, 36.96], [3.79, 4.24, 36.24], [7.35, 4.75, 35.18], [5.31, 3.74, 34.46], [7.34, 4.76, 32.63], [5.31, 3.72, 31.89], [5.83, 5.26, 30.87], [3.81, 4.25, 30.11], [4.3, 5.77, 41.24], [2.26, 4.75, 40.5], [2.77, 6.28, 39.51], [0.73, 5.26, 38.76], [2.77, 6.28, 36.96], [0.73, 5.26, 36.24], [4.3, 5.77, 35.18], [2.26, 4.76, 34.46], [4.31, 5.77, 32.63], [2.26, 4.76, 31.9], [2.78, 6.28, 30.97], [0.73, 5.24, 30.11], [1.24, 6.79, 41.24], [9.39, 5.77, 40.5], [9.9, 7.3, 39.51], [7.86, 6.28, 38.76], [9.89, 7.3, 36.96], [7.86, 6.28, 36.24], [1.24, 6.79, 35.18], [9.39, 5.77, 34.45], [1.23, 6.8, 32.62], [9.38, 5.77, 31.88], [9.88, 7.28, 30.86], [7.85, 6.3, 30.09], [6.33, 1.69, 41.24], [4.3, 0.68, 40.5], [4.81, 2.2, 39.51], [2.77, 1.19, 38.76], [4.8, 2.21, 36.96], [2.77, 1.19, 36.24], [6.33, 1.7, 35.18], [4.29, 0.68, 34.47], [6.33, 1.69, 32.65], [4.29, 0.67, 31.94], [4.78, 2.17, 30.9], [2.75, 1.17, 30.15], [3.28, 2.71, 41.24], [1.24, 1.69, 40.5], [1.75, 3.22, 39.51], [9.9, 2.21, 38.76], [1.75, 3.22, 36.96], [9.9, 2.21, 36.24], [3.28, 2.72, 35.18], [1.24, 1.7, 34.46], [3.27, 2.71, 32.64], [1.24, 1.69, 31.91], [1.76, 3.26, 30.89], [9.93, 2.19, 30.13], [0.22, 3.73, 41.24], [8.37, 2.71, 40.5], [8.88, 4.24, 39.51], [6.84, 3.22, 38.76], [8.88, 4.24, 36.96], [6.84, 3.22, 36.24], [0.22, 3.73, 35.18], [8.37, 2.72, 34.46], [0.22, 3.73, 32.64], [8.36, 2.72, 31.91], [8.86, 4.24, 30.98], [6.8, 3.2, 30.1], [8.37, 7.81, 41.24], [6.33, 6.79, 40.5], [6.84, 8.32, 39.51], [4.81, 7.3, 38.76], [6.84, 8.32, 36.96], [4.8, 7.3, 36.24], [8.37, 7.81, 35.18], [6.34, 6.79, 34.46], [8.38, 7.81, 32.62], [6.34, 6.8, 31.87], [6.86, 8.36, 30.9], [4.81, 7.33, 30.07], [5.31, 8.83, 41.24], [3.28, 7.81, 40.5], [3.79, 9.34, 39.51], [1.75, 8.32, 38.76], [3.79, 9.34, 36.96], [1.75, 8.32, 36.24], [5.31, 8.83, 35.18], [3.28, 7.81, 34.47], [5.33, 8.82, 32.65], [3.29, 7.81, 31.91], [3.78, 9.33, 31.05], [1.77, 8.31, 30.08], [2.26, 9.85, 41.24], [0.22, 8.83, 40.5], [0.73, 0.17, 39.51], [8.88, 9.34, 38.76], [0.73, 0.17, 36.96], [8.88, 9.34, 36.24], [2.26, 9.85, 35.18], [0.22, 8.83, 34.46], [2.24, 9.84, 32.66], [0.22, 8.82, 31.87], [0.73, 0.15, 30.91], [8.88, 9.37, 30.06], [9.39, 0.68, 41.24], [7.35, 9.85, 40.5], [7.86, 1.19, 39.51], [5.82, 0.17, 38.76], [7.86, 1.19, 36.96], [5.82, 0.17, 36.24], [9.39, 0.68, 35.18], [7.35, 9.85, 34.46], [9.39, 0.67, 32.65], [7.36, 9.86, 31.91], [7.88, 1.22, 30.94], [5.82, 0.17, 30.17]], "relaxed_positions_A": [[4.74, 1.58, 6.76], [2.9, 8.61, 6.76], [0.4, 5.96, 7.03], [2.15, 4.23, 7.04], [3.82, 10.19, 8.24], [1.52, 7.64, 8.44], [1.03, 2.56, 8.43], [3.82, 5.1, 8.64], [0.41, 9.31, 9.84], [2.15, 0.88, 9.83], [4.72, 3.49, 10.11], [2.92, 6.7, 10.11], [0.36, 6.69, 12.74], [2.18, 3.5, 12.74], [4.69, 0.87, 12.97], [2.95, 9.32, 12.97], [1.27, 5.09, 14.22], [3.6, 2.55, 14.4], [4.04, 7.64, 14.4], [1.27, 0.0, 14.57], [4.69, 4.22, 15.82], [2.95, 5.97, 15.82], [0.36, 8.6, 16.06], [2.18, 1.59, 16.06], [4.73, 1.59, 18.66], [2.91, 8.6, 18.66], [0.4, 5.97, 18.89], [2.15, 4.22, 18.89], [3.82, 0.0, 20.14], [1.5, 7.64, 20.32], [1.05, 2.55, 20.32], [3.82, 5.09, 20.49], [0.4, 9.32, 21.75], [2.15, 0.87, 21.75], [4.73, 3.5, 21.98], [2.91, 6.69, 21.98], [0.93, 6.29, 24.69], [2.77, 3.0, 24.83], [4.91, 0.14, 25.08], [2.68, 9.36, 24.87], [1.3, 4.32, 26.28], [3.97, 1.89, 26.54], [2.83, 7.15, 26.03], [0.99, 0.21, 26.42], [5.2, 3.52, 27.99], [2.72, 6.19, 28.65], [0.2, 8.64, 27.96], [1.41, 1.96, 28.08], [9.83, 1.58, 6.76], [7.99, 8.61, 6.76], [5.49, 5.96, 7.03], [7.24, 4.23, 7.04], [8.91, 10.19, 8.24], [6.61, 7.64, 8.44], [6.12, 2.56, 8.43], [8.91, 5.1, 8.64], [5.5, 9.31, 9.84], [7.24, 0.88, 9.83], [9.81, 3.49, 10.11], [8.02, 6.7, 10.11], [5.46, 6.69, 12.74], [7.27, 3.5, 12.74], [9.78, 0.87, 12.97], [8.04, 9.32, 12.97], [6.36, 5.09, 14.22], [8.69, 2.55, 14.4], [9.13, 7.64, 14.4], [6.36, 0.0, 14.57], [9.78, 4.22, 15.82], [8.04, 5.97, 15.82], [5.46, 8.6, 16.06], [7.27, 1.59, 16.06], [9.82, 1.59, 18.66], [8.0, 8.6, 18.66], [5.49, 5.97, 18.89], [7.24, 4.22, 18.89], [8.91, 0.0, 20.14], [6.59, 7.64, 20.32], [6.14, 2.55, 20.32], [8.91, 5.09, 20.49], [5.49, 9.32, 21.75], [7.24, 0.87, 21.75], [9.82, 3.5, 21.98], [8.0, 6.69, 21.98], [4.69, 6.32, 24.75], [7.57, 4.52, 24.9], [9.41, 0.97, 24.95], [8.28, 8.92, 24.8], [5.92, 5.28, 26.47], [9.17, 3.26, 26.17], [9.2, 6.98, 26.22], [6.56, 9.1, 26.51], [8.86, 4.15, 28.6], [6.47, 7.07, 28.02], [3.82, 9.48, 28.53], [7.41, 0.53, 28.18], [7.34, 4.74, 41.29], [5.3, 3.72, 40.55], [5.81, 5.25, 39.55], [3.77, 4.23, 38.81], [5.81, 5.25, 37.01], [3.77, 4.23, 36.29], [7.34, 4.74, 35.23], [5.3, 3.72, 34.5], [7.32, 4.75, 32.68], [5.31, 3.71, 31.88], [5.81, 5.25, 30.9], [3.78, 4.24, 30.12], [4.28, 5.76, 41.29], [2.25, 4.74, 40.55], [2.76, 6.27, 39.55], [0.72, 5.25, 38.81], [2.75, 6.27, 37.01], [0.72, 5.25, 36.29], [4.28, 5.76, 35.23], [2.25, 4.74, 34.5], [4.3, 5.75, 32.66], [2.23, 4.75, 31.94], [2.76, 6.28, 31.01], [0.7, 5.25, 30.14], [1.23, 6.77, 41.29], [9.37, 5.76, 40.55], [9.88, 7.29, 39.55], [7.85, 6.27, 38.81], [9.88, 7.29, 37.01], [7.84, 6.27, 36.29], [1.23, 6.78, 35.23], [9.37, 5.76, 34.5], [1.21, 6.78, 32.68], [9.37, 5.75, 31.94], [9.87, 7.27, 30.88], [7.86, 6.24, 30.1], [6.32, 1.68, 41.29], [4.28, 0.66, 40.55], [4.79, 2.19, 39.55], [2.76, 1.17, 38.81], [4.79, 2.19, 37.01], [2.75, 1.17, 36.29], [6.32, 1.68, 35.23], [4.28, 0.66, 34.51], [6.31, 1.68, 32.69], [4.28, 0.65, 31.99], [4.78, 2.15, 30.94], [2.77, 1.14, 30.15], [3.26, 2.7, 41.29], [1.23, 1.68, 40.55], [1.74, 3.21, 39.55], [9.88, 2.19, 38.81], [1.73, 3.21, 37.01], [9.88, 2.19, 36.29], [3.26, 2.7, 35.23], [1.23, 1.68, 34.51], [3.27, 2.7, 32.67], [1.23, 1.69, 31.91], [1.75, 3.25, 30.93], [9.88, 2.22, 30.15], [0.21, 3.72, 41.29], [8.36, 2.7, 40.55], [8.86, 4.23, 39.55], [6.83, 3.21, 38.81], [8.86, 4.23, 37.01], [6.83, 3.21, 36.29], [0.21, 3.72, 35.23], [8.36, 2.7, 34.51], [0.21, 3.72, 32.69], [8.35, 2.7, 31.97], [8.85, 4.22, 31.05], [6.85, 3.19, 30.1], [8.35, 7.79, 41.29], [6.32, 6.77, 40.55], [6.83, 8.3, 39.55], [4.79, 7.29, 38.81], [6.83, 8.31, 37.01], [4.79, 7.29, 36.29], [8.35, 7.8, 35.23], [6.32, 6.78, 34.5], [8.36, 7.8, 32.64], [6.32, 6.79, 31.87], [6.84, 8.34, 30.93], [4.75, 7.34, 30.09], [5.3, 8.81, 41.29], [3.26, 7.79, 40.55], [3.77, 9.32, 39.55], [1.74, 8.31, 38.81], [3.77, 9.32, 37.01], [1.74, 8.31, 36.29], [5.3, 8.82, 35.23], [3.26, 7.79, 34.52], [5.31, 8.81, 32.71], [3.27, 7.8, 31.99], [3.77, 9.31, 31.1], [1.79, 8.29, 30.1], [2.24, 9.83, 41.29], [0.21, 8.81, 40.55], [0.72, 0.15, 39.55], [8.86, 9.32, 38.81], [0.72, 0.15, 37.01], [8.86, 9.32, 36.29], [2.24, 9.83, 35.23], [0.21, 8.81, 34.5], [2.23, 9.83, 32.7], [0.21, 8.81, 31.86], [0.72, 0.15, 30.92], [8.85, 9.38, 30.05], [9.37, 0.66, 41.29], [7.34, 9.83, 40.55], [7.85, 1.17, 39.55], [5.81, 0.15, 38.81], [7.84, 1.17, 37.01], [5.81, 0.15, 36.29], [9.37, 0.66, 35.23], [7.34, 9.83, 34.5], [9.38, 0.66, 32.68], [7.34, 9.85, 31.92], [7.87, 1.2, 30.98], [5.77, 0.14, 30.17]], "largest_force_eV_per_A": 0.058}, "notes_on_the_results": {"warnings": ["The joined cell has rearranged, moving an atom of Se in GeAsSe by 2.0 Å, and another search could end elsewhere.", "The crystals have begun to react or mix, and the values include that. These atoms have lost at least half of their shortest bonds to their own crystal, and are bonded to the other: 1 As of GeAsSe (from As to B), 1 As of GeAsSe (from As to Ta) and 2 Se of GeAsSe (from Ge to Ta)."]}, "run_times": ["structure search with the learned potential PET-MAD and D3 (216 atoms): 440 s on 16 vCPUs (Intel Xeon).", "r²SCAN+rVV10 potentials and edges of a bulk crystal in our DFT code (24 atoms): 32 s on 16 vCPUs (Intel Xeon).", "HSE06 band edges of a bulk crystal in our DFT code (24 atoms): 33 s on 60 vCPUs (Intel Xeon).", "r²SCAN+rVV10 relaxation of a slab in our DFT code, 5 runs (96 to 216 atoms): 83 to 3,884 s each on 16 vCPUs (AMD EPYC, Intel Xeon).", "r²SCAN+rVV10 single point of a slab in our DFT code, 2 runs (216 atoms): 350 to 373 s each on 60 vCPUs (AMD EPYC, Intel Xeon).", "r²SCAN+rVV10 single point of a slab in our DFT code, 3 runs (96 to 120 atoms): 140 to 234 s each on 16 vCPUs (Intel Xeon)."]}